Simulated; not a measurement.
{"property": "wetting of a surface by a metal: the energies of its first pseudomorphic layers", "metal": "Pd", "substrate": "W(110)", "series": ["Whole layers on W(110), by the metal", "Whole layers of Pd, by the substrate"], "slab": "The slab was cut from the bulk crystal, and its lowest 2 atoms are held. Its cell has 8 atoms.", "method": "Plane-wave PAW DFT, with a dipole correction, a 17×15 k-mesh and 0.15 eV of Gaussian smearing, from which the energies are extrapolated to none. r²SCAN+rVV10 (cutoff 450 eV) chose the structures. PBEsol (420 eV), rev-vdW-DF2 (420 eV) and RPBE (420 eV) relaxed those again wherever they give a value, with no wider search. Each of these has its own lattice constant. In the DFT code each final energy had a search for lower electronic states with collinear spins, which doesn't try every magnetic order. There is no spin–orbit, zero-point or thermal term, and no vibrations were calculated. The free atom is in each method's lowest state, which needn't be the real atom's.", "search": "Each layer has one atom in the face's smallest cell. It was relaxed from each deep hollow of the best stack so far. Each method then relaxed the best again from a shifted start with no symmetry, while the other places may be saddles. The buried layer began as the first, with its atom and the substrate's top one swapped. The face's smallest cell allows nothing with a longer period, such as a slightly denser or looser layer, a dislocation, a ripple, or an alloy or antiferromagnetic order within a layer, any of which could lie lower. The clean face is unreconstructed too, which favours wetting where the real one reconstructs.", "definitions": "A layer's energy is the best stack's with it less the best without it, for each atom, over the unstrained bulk metal. If the first is negative, a whole layer is lower than large islands on this bare surface, so the metal wets it in equilibrium. If it's positive, this pseudomorphic layer alone doesn't wet.", "known_errors": "This method missed our own mark against measurements. In r²SCAN+rVV10 the first layer's sign gave the observed growth in 29 of 35 pairs, and wrongly said 'wets' in 1 and 'does not wet' in 5, while guessing that metals alone are wetted gets 29. Most of the latter misses are cobalt's. Real growth needn't be in equilibrium, and no nitride or carbide was among those pairs. On twelve of their own faces, metals' layers, which should be zero, were within 0.04 eV of it (about 1% of their cohesive energies). The smallest cell can hold a layer that isn't stable. Growing a stack layer by layer can miss a lower one. ", "doubts": ["Bulk Pd is magnetic in r²SCAN+rVV10 and RPBE, which the real metal isn't."], "layers'_energies_over_the_bulk_metal_eV": {"layer 1": {"r²SCAN+rVV10": -0.89, "PBEsol": -0.91, "rev-vdW-DF2": -0.9, "RPBE": -0.93}, "layer 2": {"r²SCAN+rVV10": 0.01, "PBEsol": 0.03, "rev-vdW-DF2": 0.01, "RPBE": -0.01}, "layer 3": {"r²SCAN+rVV10": 0.17, "PBEsol": 0.16, "rev-vdW-DF2": 0.14, "RPBE": 0.13}}, "agreement_on_the_sign": {"layer 1": "all 4 methods agree", "layer 2": "too close to tell, as a value is within 0.04 eV of zero", "layer 3": "all 4 methods agree"}, "first_layer's_change_of_the_surface_energy_J_per_m2": {"r²SCAN+rVV10": -2.02, "PBEsol": -2.08, "rev-vdW-DF2": -2.03, "RPBE": -2.07}, "first_layer's_binding_against_free_atoms_eV": {"r²SCAN+rVV10": 5.33, "PBEsol": 5.36, "rev-vdW-DF2": 4.92, "RPBE": 4.03}, "first_layer_buried_under_the_substrate's_top_layer_over_lying_on_it_eV": {"r²SCAN+rVV10": 1.37, "PBEsol": 1.24, "rev-vdW-DF2": 1.24, "RPBE": 1.34}, "free_atom's_unpaired_electrons": {"r²SCAN+rVV10": 0.0, "PBEsol": 0.0, "rev-vdW-DF2": 0.0, "RPBE": 0.0}, "bulk_metal_cohesive_energy_eV": {"r²SCAN+rVV10": 4.44, "PBEsol": 4.44, "rev-vdW-DF2": 4.02, "RPBE": 3.09}, "in_r²SCAN+rVV10": {"surface_cell_ang": [[2.738, 0.0], [1.825, 2.581]], "bulk_metal": "fcc, with a = 3.890 Å", "principal_strains_of_the_layers_percent": {"against its own fcc (111)": [14.9, -6.2], "against bcc (110) at the same volume per atom": [2.4, 2.4]}, "clean_slab": {"work_function_eV": 4.96}, "with 1 layer": {"neighbours_beneath_from_the_first_layer_up": ["2 W at 2.67 Å and 1 W at 2.72 Å"], "bader_charges_from_the_first_layer_up_e": [-0.37], "Hirshfeld_moments_from_the_first_layer_up_muB": [0.0], "top_layer's_d_band_centre_within_-10_to_8_eV_of_the_Fermi_level_eV": -2.68, "work_function_eV": 4.38, "atoms_ang": ["W 0.000 0.000 2.000", "W 0.913 1.291 4.236", "W 0.001 0.000 6.476", "W 0.914 1.290 8.709", "W 0.002 -0.001 10.952", "W 0.913 1.291 13.185", "W -0.005 0.004 15.417", "W 0.892 1.306 17.634", "Pd 2.218 2.304 19.730"]}, "with 2 layers": {"neighbours_beneath_from_the_first_layer_up": ["2 W at 2.66 Å and 1 W at 2.74 Å", "2 Pd at 2.72 Å and 1 Pd at 2.93 Å"], "bader_charges_from_the_first_layer_up_e": [-0.27, -0.09], "Hirshfeld_moments_from_the_first_layer_up_muB": [0.0, 0.0], "top_layer's_d_band_centre_within_-10_to_8_eV_of_the_Fermi_level_eV": -1.63, "work_function_eV": 5.29, "atoms_ang": ["W 0.000 0.000 2.000", "W 0.913 1.291 4.236", "W 0.000 0.001 6.476", "W 0.912 1.292 8.709", "W -0.002 0.002 10.952", "W 0.908 1.295 13.184", "W -0.013 0.010 15.424", "W 0.886 1.310 17.647", "Pd 2.182 2.328 19.739", "Pd 6.074 3.446 21.933"]}, "with 3 layers": {"neighbours_beneath_from_the_first_layer_up": ["2 W at 2.68 Å and 1 W at 2.72 Å", "2 Pd at 2.74 Å and 1 Pd at 2.85 Å, and straight above W at a depth of 4.30 Å", "2 Pd at 2.70 Å and 1 Pd at 2.83 Å"], "top_layer's_other_places_over_this_one_eV": {"2 Pd at 2.71 Å and 1 Pd at 2.82 Å": 0.01}, "bader_charges_from_the_first_layer_up_e": [-0.29, -0.02, -0.04], "Hirshfeld_moments_from_the_first_layer_up_muB": [0.0, 0.0, 0.0], "top_layer's_d_band_centre_within_-10_to_8_eV_of_the_Fermi_level_eV": -1.62, "work_function_eV": 5.21, "atoms_ang": ["W 0.000 0.000 2.000", "W 0.913 1.291 4.236", "W 0.001 -0.001 6.476", "W 0.914 1.289 8.709", "W 0.002 -0.002 10.950", "W 0.914 1.289 13.183", "W -0.005 0.003 15.420", "W 0.897 1.301 17.637", "Pd 2.220 2.300 19.741", "Pd 5.524 3.835 21.936", "Pd 8.848 5.354 24.091"]}, "with the buried layer": {"top_atoms_ang": ["W 0.918 1.289 13.183", "W 0.004 0.000 15.390", "Pd 0.537 1.561 17.595", "W 1.921 2.518 19.759"]}}, "run_times": ["r²SCAN+rVV10 relaxation of a bulk metal in the DFT code, 2 runs (1 atoms): 9 s each on 8 vCPUs (AMD EPYC).", "r²SCAN+rVV10 relaxation of a clean slab (8 atoms): 81 s on 16 vCPUs (AMD EPYC).", "r²SCAN+rVV10 relaxation of whole layers, with the search for lower states, in the DFT code, 10 runs (9 to 11 atoms): 187 to 357 s each on 8 vCPUs (AMD EPYC).", "r²SCAN+rVV10 relaxation of whole layers from a shifted start, with no symmetry, in the DFT code, 4 runs (9 to 11 atoms): 44 to 58 s each on 8 vCPUs (AMD EPYC).", "PBEsol relaxation of a bulk metal in the DFT code, 2 runs (1 atoms): 7 to 8 s each on 8 vCPUs (AMD EPYC).", "PBEsol relaxation of a clean slab (8 atoms): 12 s on 16 vCPUs (AMD EPYC).", "PBEsol relaxation of whole layers, with the search for lower states, in the DFT code, 4 runs (9 to 11 atoms): 84 to 112 s each on 8 vCPUs (AMD EPYC).", "PBEsol relaxation of whole layers from a shifted start, with no symmetry, in the DFT code, 4 runs (9 to 11 atoms): 29 to 90 s each on 8 vCPUs (AMD EPYC).", "rev-vdW-DF2 relaxation of a bulk metal in the DFT code, 2 runs (1 atoms): 9 to 12 s each on 8 vCPUs (AMD EPYC).", "rev-vdW-DF2 relaxation of a clean slab (8 atoms): 13 s on 16 vCPUs (AMD EPYC).", "rev-vdW-DF2 relaxation of whole layers, with the search for lower states, in the DFT code, 4 runs (9 to 11 atoms): 86 to 117 s each on 8 vCPUs (AMD EPYC).", "rev-vdW-DF2 relaxation of whole layers from a shifted start, with no symmetry, in the DFT code, 4 runs (9 to 11 atoms): 40 to 86 s each on 8 vCPUs (AMD EPYC, Intel Xeon).", "RPBE relaxation of a bulk metal in the DFT code, 2 runs (1 atoms): 7 to 12 s each on 8 vCPUs (AMD EPYC).", "RPBE relaxation of a clean slab (8 atoms): 15 s on 16 vCPUs (AMD EPYC).", "RPBE relaxation of whole layers, with the search for lower states, in the DFT code, 4 runs (9 to 11 atoms): 80 to 140 s each on 8 vCPUs (AMD EPYC).", "RPBE relaxation of whole layers from a shifted start, with no symmetry, in the DFT code, 4 runs (9 to 11 atoms): 42 to 76 s each on 8 vCPUs (AMD EPYC, Intel Xeon).", "r²SCAN+rVV10 single point of a clean slab, with the search for lower states, in the DFT code (8 atoms): 69 s on 16 vCPUs (AMD EPYC).", "r²SCAN+rVV10 states of a free atom in the DFT code (1 atoms): 108 s on 8 vCPUs (AMD EPYC).", "PBEsol single point of a clean slab, with the search for lower states, in the DFT code (8 atoms): 36 s on 16 vCPUs (AMD EPYC).", "PBEsol states of a free atom in the DFT code (1 atoms): 14 s on 8 vCPUs (AMD EPYC).", "rev-vdW-DF2 single point of a clean slab, with the search for lower states, in the DFT code (8 atoms): 37 s on 16 vCPUs (AMD EPYC).", "rev-vdW-DF2 states of a free atom in the DFT code (1 atoms): 28 s on 8 vCPUs (AMD EPYC).", "RPBE single point of a clean slab, with the search for lower states, in the DFT code (8 atoms): 39 s on 16 vCPUs (AMD EPYC).", "RPBE states of a free atom in the DFT code (1 atoms): 18 s on 8 vCPUs (AMD EPYC)."]}